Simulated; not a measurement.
{"formula": "MoRh6Zn5", "space_group": "Cmmm", "property": "plasma frequency and Fermi velocity", "method": {"name": "r²SCAN", "program": "The DFT code and BoltzTraP2 26.3.1", "known_error": "In our tests on 28 metals, its plasma frequencies missed the measured ones by 13% in the median and were mostly too high, most of all in the magnets Fe and FeSn, at 1.7 and 2.6 times the measured."}, "notes": ["BoltzTraP2 interpolated the bands from 516 irreducible k-points. The sums over the Fermi surface are at 300 K, without spin–orbit coupling. The plasma frequency is Drude's, unscreened. All electrons are taken to have one mean free path λ, which isn't calculated. Correlations that make electrons heavier are left out."], "structure": {"cell": {"a": 4.263, "b": 12.733, "c": 6}, "sites": [["Mo", "2a", 0, 0, 0], ["Rh", "4l", 0, 0.5, 0.2501], ["Rh", "8n", 0, 0.1645, 0.2507], ["Zn", "2d", 0, 0, 0.5], ["Zn", "4i", 0, 0.3313, 0], ["Zn", "4j", 0, 0.3328, 0.5]], "relaxed_in": "r²SCAN", "starting_structure": "a guess, made by putting other elements into another crystal's structure, and relaxing or resizing it with learned potentials"}, "values": {"plasma_frequency_eV": 3.22, "rms_fermi_velocity_1e5_m_per_s": 3.98, "resistivity_times_mean_free_path_1e-16_ohm_m2": 20.9, "lowest_plasma_frequency_eV": 2.72, "highest_plasma_frequency_eV": 3.64, "resistivity_times_mean_free_path_along_best_axis_1e-16_ohm_m2": 17.9, "resistivity_times_mean_free_path_along_worst_axis_1e-16_ohm_m2": 24.5}, "ground_state": {"method": "r²SCAN", "program": "dft", "energy_above_hull_meV_per_atom": 0, "magnetic_order": "none"}, "notes_on_the_results": {"notes": ["The plasma frequency is 3.64 eV along a, 3.23 along c and 2.72 along b, with a root mean square of 3.22. On their own k-mesh, these sums have 0.34 states per eV and atom at the Fermi level.", "The resistivity times λ is 17.9 × 10⁻¹⁶ Ω m² along a, 21.2 along c and 24.5 along b, with a harmonic mean of 20.9."]}, "run_times": {"this_property": ["r²SCAN single point with band energies, 5 runs (12 atoms, 270 k-points): from 11 s (bands at 88 k-points) to 21 s (bands at 320 k-points) on 16 vCPUs (AMD EPYC), summing to 88 s.", "BoltzTraP2, band interpolation and Boltzmann transport, 3 runs (12 atoms, 6 bands): from 4 s (88 irreducible k-points) to 6 s (516 irreducible k-points) on 4 vCPUs (AMD EPYC), summing to 15 s.", "Together these used 24 vCPU-minutes."]}}